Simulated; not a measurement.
{"series": "Single impacts of Ar at 25 eV on bare W(110), along the normal", "what_changes": "the aim", "about": "These values are gathered from the members' own records, and the series may have further members that aren't given here. A pair of members is compared in the methods that have both. The methods disagree on it if two put it in opposite orders, each by more than any stated margin, and it's otherwise too close to tell if one is within that margin. Signs are counted likewise. A percentage is null where the mean size is within the margin. Agreement between methods doesn't show that they're right.", "quantities": [{"quantity": "the share of its energy that the projectile takes away, in %", "methods_and_checks": ["Each value is from one trajectory of a neutral atom into a slab at rest, by Born–Oppenheimer dynamics in VASP in the functional that is named. In r²SCAN this method passed our check against measured scattering and trapping of noble gases on Pt and W, which doesn't test damage or sputtering. The periodic cells are small, which can change what leaves and the damage. Such cells were tested against much larger ones with Ar, on a learned potential. Where either cell lost an atom off its top, both lost as many in about 70%. The counts of broken bonds differed by 28% of their mean. Bonds are judged by distance."], "members": [{"member": "a point 0.1 Å from the highest W atom", "note": "In r²SCAN: The Ar is reflected, and keeps 12.67 eV (50.7% of its energy). Nothing else leaves within 320 fs. No bond is left broken or new.", "r²SCAN": 50.7}, {"member": "a point 0.1 Å from the middle of the widest gap between the top atoms", "note": "In r²SCAN: The Ar is reflected, and keeps 4.79 eV (19.2% of its energy). Nothing else leaves within 429 fs. No bond is left broken or new.", "r²SCAN": 19.2}, {"member": "point 1 of an evenly scattered sequence", "note": "In r²SCAN: The Ar is reflected, and keeps 15.26 eV (61.0% of its energy). Nothing else leaves within 312 fs. No bond is left broken or new.", "r²SCAN": 61.0}, {"member": "point 2 of an evenly scattered sequence", "note": "In r²SCAN: The Ar is reflected, and keeps 5.19 eV (20.8% of its energy). Nothing else leaves within 416 fs. No bond is left broken or new.", "r²SCAN": 20.8}]}, {"quantity": "the projectile's greatest depth beneath the host's highest atom, in Å", "methods_and_checks": ["Each value is from one trajectory of a neutral atom into a slab at rest, by Born–Oppenheimer dynamics in VASP in the functional that is named. In r²SCAN this method passed our check against measured scattering and trapping of noble gases on Pt and W, which doesn't test damage or sputtering."], "members": [{"member": "a point 0.1 Å from the highest W atom", "r²SCAN": -1.45}, {"member": "a point 0.1 Å from the middle of the widest gap between the top atoms", "r²SCAN": -0.32}, {"member": "point 1 of an evenly scattered sequence", "r²SCAN": -1.12}, {"member": "point 2 of an evenly scattered sequence", "r²SCAN": -0.36}]}, {"quantity": "the greatest kinetic energy of any of the slab's atoms, in eV", "methods_and_checks": ["Each value is from one trajectory of a neutral atom into a slab at rest, by Born–Oppenheimer dynamics in VASP in the functional that is named. In r²SCAN this method passed our check against measured scattering and trapping of noble gases on Pt and W, which doesn't test damage or sputtering."], "members": [{"member": "a point 0.1 Å from the highest W atom", "r²SCAN": 11.2}, {"member": "a point 0.1 Å from the middle of the widest gap between the top atoms", "r²SCAN": 5.63}, {"member": "point 1 of an evenly scattered sequence", "r²SCAN": 6.98}, {"member": "point 2 of an evenly scattered sequence", "r²SCAN": 5.2}]}, {"quantity": "the potential energy at the step with the greatest force on the projectile, in eV", "methods_and_checks": ["Single points in VASP on structures from one r²SCAN trajectory for each member, counted from the slab at rest and the projectile far away. All the methods share those structures, and what an impact leaves is partly chance, so their agreement doesn't make a jump between members a trend. No such energy has been checked against a measurement."], "members": [{"member": "a point 0.1 Å from the highest W atom", "r²SCAN": 21.42, "r²SCAN+rVV10": 21.21, "PBEsol": 20.51, "RPBE": 22.09}, {"member": "a point 0.1 Å from the middle of the widest gap between the top atoms", "r²SCAN": 15.31, "r²SCAN+rVV10": 15.08, "PBEsol": 14.15, "RPBE": 16.25}, {"member": "point 1 of an evenly scattered sequence", "r²SCAN": 16.57, "r²SCAN+rVV10": 16.35, "PBEsol": 15.63, "RPBE": 17.31}, {"member": "point 2 of an evenly scattered sequence", "r²SCAN": 15.64, "r²SCAN+rVV10": 15.41, "PBEsol": 14.49, "RPBE": 16.59}], "agreement": {"margin": 0.2, "all methods": {"on_each_member's_sign": {"agree": 4, "disagree": 0}, "on_each_pair's_order": {"agree": 6, "disagree": 0}}, "r²SCAN+rVV10 against r²SCAN": {"on_each_member's_sign": {"agree": 4, "disagree": 0}, "on_each_pair's_order": {"agree": 6, "disagree": 0}, "mean_difference": -0.223, "mean_absolute_difference_as_percent_of_the_mean_size": 1.3, "mean_absolute_difference_in_changes_between_members_as_percent_of_their_mean_size": 0.4}, "PBEsol against r²SCAN": {"on_each_member's_sign": {"agree": 4, "disagree": 0}, "on_each_pair's_order": {"agree": 6, "disagree": 0}, "mean_difference": -1.04, "mean_absolute_difference_as_percent_of_the_mean_size": 6.0, "mean_absolute_difference_in_changes_between_members_as_percent_of_their_mean_size": 5.0}, "RPBE against r²SCAN": {"on_each_member's_sign": {"agree": 4, "disagree": 0}, "on_each_pair's_order": {"agree": 6, "disagree": 0}, "mean_difference": 0.825, "mean_absolute_difference_as_percent_of_the_mean_size": 4.8, "mean_absolute_difference_in_changes_between_members_as_percent_of_their_mean_size": 5.4}}}]}